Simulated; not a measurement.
{"formula": "Cu3F8", "space_group": "P2_1/c", "property": "Bader charges", "method": {"name": "r²SCAN, with Bader's analysis of the density", "program": "our DFT code", "known_error": "In our tests on over 100 crystals, our DFT code's and VASP's mean charges of an element differed by 0.01 e in the median, and by about 0.3 e at most, in perchlorates, where our DFT code's match a calculation with all the electrons."}, "notes": ["Sites are numbered by element in the order of the structure's list, and are given only where an element's atoms differ by 0.05 e or more.", "A Bader charge is not an oxidation state: in a salt it's usually smaller, and in an alloy it also counts how the atoms share the space.", "Our own script averages the atoms' charges, and gives any maximum of the density on a bond between two like atoms of a non-metal or metalloid to those atoms.", "The remaining notes are on the crystal's structure and ground state.", "r²SCAN can choose the wrong magnetic order, or give one to a crystal that really has none."], "caution": "The crystal's structure or ground state is in some doubt; see the notes after the results.", "values": {"mean_charges_e": {"Cu": 1.65, "F": -0.62}, "charges_of_unlike_sites_e": {"Cu1": 1.51, "Cu2": 1.73}, "mean_basin_volumes_Å3": {"Cu": 7.9, "F": 13.1}}, "structure": {"cell": {"a": 5.009, "b": 11.228, "c": 5.084, "beta": 115.96}, "sites": [["Cu", "2a", 0, 0, 0], ["Cu", "4e", 0.373, 0.1853, 0.6144], ["F", "4e", -0.1009, 0.5783, 0.1497], ["F", "4e", 0.1599, 0.1843, 0.851], ["F", "4e", 0.405, 0.6975, 0.1051], ["F", "4e", 0.6205, 0.0642, 0.8473]], "relaxed_in": "r²SCAN", "starting_structure": "a guess, made by putting other elements into another crystal's structure, and relaxing or resizing it with learned potentials"}, "ground_state": {"method": "r²SCAN", "program": "our DFT code", "energy_above_hull_meV_per_atom": 20, "magnetic_order": "ferrimagnetic"}, "notes_on_the_results": {"notes": ["The remaining notes are on the crystal's structure and ground state.", "The crystal's relaxation moved far from the starting structure.", "Without a U, the gap in r²SCAN of a compound with moments on an open d shell can be several times too narrow."]}, "run_times": {"this_property": ["Our DFT code, r²SCAN single point with Bader charges (22 atoms, 168 k-points, spin-polarised): 56 s on 16 vCPUs (AMD EPYC)."]}}